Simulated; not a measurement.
{"reaction": "SiCl(CH3)3 + N2H4 → Si(CH3)3(NHNH2) + HCl", "what": "Protolysis in the gas: the NH2NH of N2H4 takes the place of Cl on Si, and that leaves with its H.", "about": "One reaction of two uncharged molecules in the gas. The first is a precursor for atomic layer or chemical vapour deposition, a fragment of one or the product of its earlier exchanges, and the other a co-reactant, etchant, by-product or radical that it may meet. Such reactions run where doses overlap, and are only analogues of those on a surface. The reaction was listed by rule, so the same pair may react faster in another way, and its molecules may never have been made. Each is taken as a monomer, though some, such as BH3 and many of Al's, dimerise. Formulas show which atoms are joined, and no multiple bonds.", "method": {"program": "PySCF 2.15.1, in Gaussian basis sets with density fitting. Elements beyond Kr have scalar-relativistic core potentials, and lighter ones no relativity.", "search": "The learned potential OrbMol-v2 searched each molecule's shapes, conformers and spins. It sought the path from random guesses with the bonds half made, and by drawing the free molecules together, and followed each saddle down on both sides. Isomers of one complex are taken to interconvert freely.", "structures": "The lowest few forms of each molecule and the lowest path's saddles were relaxed in ωB97X-D3(BJ), in def2-TZVP with def2-SVP on C and H. So were that path's intermediates, and the reactants' complex and the deepest one where the potential binds them by over 34 kJ/mol, in one whole spin. That functional also gave the harmonic vibrations (by finite differences), the dipoles, the Mayer bond orders and the Hirshfeld charges, whose free atoms are spherical, spin-restricted Hartree–Fock ones.", "energies": "Single points on those structures in def2-TZVPD, with no counterpoise correction. ωB97M-V is the main method, and each molecule has the spin that is lowest in it. Open shells are unrestricted, and so is a singlet saddle, pair's complex or molecule with a partly filled d shell, where ωB97X-D3(BJ) finds that lower. Those states were tested for stability only in that functional, from which the others start. The d⁰ molecules of Cr, Ru and Os were tested too, unless a doubt says otherwise, but are taken as open shells only where all four functionals prefer that by 8 kJ/mol or more, since exact exchange favours it. Other singlet molecules are restricted and untested. r²SCAN has no exact exchange, and usually puts barriers too low. Spin–orbit coupling is left out, but for the levels of free O, OH and halogen atoms, which are from separate first-order PBE0 runs in our DFT code.", "CCSD(T)": "On restricted Hartree–Fock orbitals with a frozen core, in def2-TZVPP, plus MP2's change on going to def2-QZVPP. It isn't extrapolated to a complete basis. Transition metals' outer s and p shells, and the d shells of Ga to Br and In to I, are correlated in these valence bases with no counterpoise correction, which overbinds their saddles and complexes (by up to 26 kJ/mol, or 39%, in a few tests in MP2).", "thermal_terms": "Ideal gases at 1 bar, of rigid rotors with unscaled harmonic vibrations, each in one conformer. The entropy of modes under about 100 cm⁻¹ is damped by Grimme's formula. All the methods share these terms.", "rates": "Transition-state theory from the free reactants over each saddle, with Eckart's tunnelling. That is in series with their meeting, as hard spheres 5 Å across, and with the products' parting, by detailed balance with such a meeting (or for a single product, with its falling apart at kT/h). They're forward rates, in the limit of high pressure, with any complex in a steady state. An error of 10 kJ/mol changes one eightfold at 300 °C. The shared entropies' error can be tenfold too, and isn't in the spread."}, "known_errors": ["Against measurements on small molecules, ωB97M-V missed three of our five marks. Its reaction enthalpies are off by 7 kJ/mol on average (8%) in 27 cases with no transition metal, which passed, and by 20 (24%) in 14 with one, which missed. Its 16 rates of abstraction are off threefold on average, which passed. Its 12 other rates are off twentyfold, and their changes between like cases by 106%, which missed. The worst are its only two of transition metals: Ti(NMe2)4 with NH3 is ten million times too slow, for no known reason, and Fe(CO)4 with H2, which changes spin, 20,000 times too fast. Its 20 activation energies are off by 7 kJ/mol (42%), which missed. In that order CCSD(T), which lacks that Ti case, is off by 6%, 16%, elevenfold, eightfold and 21%. Four more cases have no calculated rate. Nearly all the rates are of silanes and germanes, and none is of Mo, W, Ru, Rh or Ir, nor of an exchange between centres, a silylation, an addition to an oxo or a transfer of O.", "In 47 random cases with a rate, most of them small, a separate search from other random starts gave one over ten times higher in 1 (2%), by 300,000 times, and over ten times lower in 2.", "DFT refines only the potential's lowest saddle for a stage, unless that fails. "], "molecules": {"SiCl(CH3)3": {"spin": "singlet", "reacting_bonds": ["Si–Cl 2.08 Å, order 1.09"], "charges_e": ["Si +0.39"], "dipole_D": 2.32, "symmetry_number": 3}, "N2H4": {"spin": "singlet", "reacting_bonds": ["H–N 1.02 Å, order 0.99"], "dipole_D": 2.04, "symmetry_number": 2}, "Si(CH3)3(NHNH2)": {"spin": "singlet", "reacting_bonds": ["Si–N 1.74 Å, order 1.08; summed over that group's 2 donor atoms, 1.11"], "charges_e": ["Si +0.41"], "dipole_D": 1.66, "symmetry_number": 1}, "HCl": {"spin": "singlet", "reacting_bonds": ["H–Cl 1.28 Å, order 0.99"], "dipole_D": 1.26, "symmetry_number": 1}}, "reaction_enthalpy_at_298_K_kJ_mol": {"ωB97M-V": 52.9, "PW6B95-D3(BJ)": 56.5, "PBE0-D3(BJ)": 56.8, "r²SCAN-D4": 55.4, "CCSD(T)": 50.6, "range": "6.2 kJ/mol, 11% of their mean size", "signs": "agree"}, "of_which_zero_point_kJ_mol": -13.1, "reaction_entropy_at_298_K_J_mol_K": -2.8, "ωB97M-V_reaction_free_energy_at_1_bar_kJ_mol": {"100 °C": 54.1, "200 °C": 54.4, "300 °C": 54.6, "400 °C": 54.6}, "paths": [{"whole_spin": "singlet", "tries": 184, "path": "The lowest found. A lower one may exist.", "stages": [{"saddle_between": "the reactants' complex and the products' complex, by descents on the potential, whose saddle is like this one", "imaginary_mode_cm-1": "93i", "enthalpy_over_the_free_reactants_at_298_K_kJ_mol": {"ωB97M-V": 67.5, "PW6B95-D3(BJ)": 69.3, "PBE0-D3(BJ)": 65.5, "r²SCAN-D4": 63.4, "CCSD(T)": 68.2, "range": "5.9 kJ/mol, 9% of their mean size", "signs": "agree"}, "of_which_zero_point_kJ_mol": 10.8, "entropy_at_298_K_J_mol_K": -172.2, "parting": ["Si–Cl 2.39 Å, order 0.69", "H–N 1.02 Å, order 0.93"], "forming": ["Si–N 2.01 Å, order 0.66; summed over that group's 2 donor atoms, 0.70", "H–Cl 2.42 Å, order 0.04"], "charge_on_the_first_reactants_atoms_e": -0.29, "structure_Å": "C 0.00 0.00 0.00; H 0.55 0.44 0.85; H -0.88 0.62 -0.21; H 0.66 0.05 -0.88; Si -0.50 -1.75 0.42; C 1.05 -2.55 1.23; H 1.24 -2.05 2.20; H 0.90 -3.62 1.48; H 1.98 -2.47 0.64; C -1.65 -1.90 1.91; H -1.09 -1.70 2.84; H -2.06 -2.92 1.97; H -2.50 -1.21 1.82; Cl -2.48 -1.84 -0.91; N 0.06 -2.72 -1.25; H -0.38 -2.25 -2.04; H 1.07 -2.69 -1.37; N -0.33 -4.10 -1.33; H -0.05 -4.53 -0.45; H -1.35 -4.06 -1.31"}], "lowest_complexes_found": [{"what": "the products' complex", "enthalpy_over_the_free_reactants_at_298_K_kJ_mol": {"ωB97M-V": 19.9, "PW6B95-D3(BJ)": 24.1, "PBE0-D3(BJ)": 10.6, "r²SCAN-D4": 6.9, "range": "17.2 kJ/mol, 112% of their mean size", "signs": "agree"}, "entropy_at_298_K_J_mol_K": -146.7, "parting": ["Si–Cl 3.71 Å, order 0.05", "H–N 1.15 Å, order 0.61"], "forming": ["Si–N 1.83 Å, order 0.86; summed over that group's 2 donor atoms, 0.91", "H–Cl 1.69 Å, order 0.47"], "charge_on_the_first_reactants_atoms_e": -0.22}]}], "rates": {"°C": [100, 200, 300, 400], "log10_rate_constant_cm3_per_molecule_and_s": {"ωB97M-V": [-24.9, -22.7, -21.3, -20.3], "PW6B95-D3(BJ)": [-25.1, -22.9, -21.5, -20.4], "PBE0-D3(BJ)": [-24.6, -22.5, -21.1, -20.1], "r²SCAN-D4": [-24.3, -22.3, -20.9, -20.0], "CCSD(T)": [-25.0, -22.8, -21.4, -20.3], "range": [0.8, 0.6, 0.6, 0.4]}, "ωB97M-V_log10_chance_per_collision": [-15.5, -13.4, -12.0, -11.0], "ωB97M-V_limited_at_300_°C_by": "a saddle", "ωB97M-V_tunnelling_factor_at_the_highest_saddle": [1.0, 1.0, 1.0, 1.0]}, "run_times": ["search over shapes, conformers and spins, with the learned potential OrbMol-v2, 4 runs (2 to 18 atoms): 10 to 48 s each on 4 vCPUs (AMD EPYC).", "ωB97X-D3(BJ) relaxations and vibrations, and single points in four functionals, in PySCF, 2 runs (14 to 18 atoms): 279 to 446 s each on 8 vCPUs (AMD EPYC, Intel Xeon).", "ωB97X-D3(BJ) relaxations and vibrations, and single points in four functionals, in PySCF, 2 runs (2 to 6 atoms): 8 to 35 s each on 4 vCPUs (AMD EPYC).", "search for a reaction's path, with the learned potential OrbMol-v2, 2 runs (20 atoms): 684 to 791 s each on 16 vCPUs (AMD EPYC, Intel Xeon).", "ωB97X-D3(BJ) saddle search and vibrations, and single points in four functionals, in PySCF (20 atoms): 692 s on 8 vCPUs (AMD EPYC).", "ωB97X-D3(BJ) relaxation of a complex, its vibrations, and single points in four functionals, in PySCF (20 atoms): 781 s on 8 vCPUs (AMD EPYC).", "CCSD(T) in a triple-zeta basis, and MP2 in that and a quadruple-zeta one, in PySCF (20 atoms): 1,644 s on 32 vCPUs (AMD EPYC).", "CCSD(T) in a triple-zeta basis, and MP2 in that and a quadruple-zeta one, in PySCF, 2 runs (14 to 18 atoms): 504 to 1,065 s each on 16 vCPUs (AMD EPYC).", "CCSD(T) in a triple-zeta basis, and MP2 in that and a quadruple-zeta one, in PySCF, 2 runs (2 to 6 atoms): 4 to 22 s each on 4 vCPUs (AMD EPYC)."]}